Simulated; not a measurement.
{"material": "Pa-3 PdSb₂(111) on Fm-3m Mg₂Sn(111)", "family": "metals on semiconductors and insulators", "design": {"substrate": "Mg2Sn", "film": "PdSb2", "fit": 1}, "method": "One abrupt interface between two stoichiometric slabs in vacuum, at 0 K, with the film strained to the substrate. Indices are on the axes of each space group's standard setting. Each crystal was relaxed beforehand in r²SCAN+rVV10 in VASP. The learned potential PET-MAD ranked its faces and endings, and with D3 chose the arrangement, and but for magnetic metals and some other magnets set the film's thinning and inner displacements and each slab's far face, which DFT holds as they are. r²SCAN+rVV10 in our DFT code (PAW, 480 eV, dipole correction) relaxed up to 6 Å on each side of the interface, and the same atoms of each slab alone, for up to three pairs of endings. The values are those of the pair with the highest work of separation less the cost of its two cuts, which is the potential's less what the bare slabs gain in DFT. That pair's bare film is then compared, by its shape, with a table, made once beforehand, of the substrates that this library's calculations relaxed for the same cut of its face. Here the most like of them lies clearly above the lowest in a cell that tiles this one, of those with no more paired anions. So the film is also started from that lowest slab, strained to fit, and relaxed and run in the same way as the search's. It ends 0.63 J/m² lower, so the work of separation, the film's bare levels and the dipole are that film's. Band edges are those of the unstrained bulk crystals in HSE06, plus any spin–orbit shift, lined up by the atoms' potentials in each slab's middle, and followed to the interface along any field there. The spin–orbit shifts of Mg₂Sn are HSE06's own, on that build. They're how far the whole zone's edges move, against the mean potential, when the coupling is turned on.", "check_against_measurements": {"summary": "The barriers were compared with published measurements on 249 pairs, whatever face was measured and with a pair's two barriers related by its measured gap, and were 0.45 eV off for electrons and 0.53 for holes (root mean square), with the largest misses on wide gaps. Their differences between two substrates under one metal beat predicting none, though for electrons only narrowly without the gaps of over 5 eV, but those between two metals on one substrate didn't: they were 0.44 eV off against 0.38, though 70% of those measured at 0.2 eV or more had the right sign. The works were compared with those of 62 pairs, mostly from liquid drops on ceramics or glass and then raised by 28% (the median by which the solid metals' calculated surface energies exceed their liquids' measured surface tensions), and were 0.76 J/m² too high on average, most of all on nitrides, SiC and diamond, and their differences were worse than predicting none (1.04 against 0.54 J/m²). The dipole is unchecked. Where two metals' barriers were calculated to differ by 0.65 eV or more, the measured difference was typically a third of that, so a ranking of metals is the calculation's, and may not hold in real contacts. The 25 electron barriers that were calculated at 0.6 eV or less, with 1.5 eV or more for holes, were 0.5 eV too low on average. About a fifth of the library was added after this comparison: most of its magnets, ordered alloys and semimetals, every crystal of over 24 atoms, and those with Pr, Nd or a noble gas. Eleven electron barriers with those metals, seven of them Cr's, were then 0.77 eV off, or 0.43 without Cr on BN, which was 2.2 eV too low. Three more were stopped unfinished.", "properties": {"electron barrier": {"bar": "missed, with an error in a change of substrate of 0.63 eV, against a bar of 0.40 and 1.31 for predicting no change", "least_change_taken_as_resolved": "0.65 eV"}, "hole barrier": {"bar": "missed, with an error in a change of substrate of 0.80 eV, against a bar of 0.40 and 1.71 for predicting no change", "least_change_taken_as_resolved": "0.8 eV"}}, "failed": {"a barrier's change between two metals on one substrate": "an error of 0.44 eV, against a bar of 0.40 and 0.38 for predicting no change", "work of separation": "an error in a change of 1.04 J/m², against a bar of 0.45 and 0.54 for predicting no change"}}, "known_limit": "Against measurements of liquid metals on crystals with a gap, this method's works of separation did worse than predicting no change. They are those of ideal, clean faces, and can be many times the measured ones, above all on diamond, SiC and nitrides. Our DFT code often warns that a k-mesh, which is shifted off Γ, lacks the crystal's symmetry. For 107 bulk crystals with that warning, the HSE06 gaps were within 0.1 eV of VASP's. Its effect on the slabs is untested.", "warnings": ["Nothing tests how far the two crystals would react in time, or whether this interface could be grown. Other faces, endings or oxygen contents can give very different values."], "caution": "Some of these results are doubtful; see the notes after them.", "substrate": {"formula": "Mg2Sn", "space_group": "Fm-3m", "lattice_lengths_A": [6.737, 6.737, 6.737], "face": "(111)", "cells_in_the_ending": 1, "outer_planes_before_relaxing": "Mg, Sn at 1.0 Å, Mg at 1.9 Å", "on_the_relaxed_bare_face": "each element's outermost atom lies at a depth of 0.0 Å for Mg and 0.6 Å for Sn", "hse06_gap_eV": 0.03, "r2scan_rvv10_gap_without_spin_orbit_coupling_eV": 0.2, "spin_orbit_coupling_included": true, "bare_ionisation_energy_eV": 3.2, "bare_electron_affinity_eV": 3.17}, "film": {"formula": "PdSb2", "space_group": "Pa-3", "lattice_lengths_A": [6.495, 6.495, 6.495], "face": "(111)", "cells_in_the_ending": 1, "outer_planes_before_relaxing": "Pd₄, Sb at 0.5 Å, Sb₃ at 1.4 Å, Sb₃ at 2.3 Å", "on_the_relaxed_bare_face": "each element's outermost atom lies at a depth of 0.0 Å for Sb and 1.1 Å for Pd", "note": "The lattice lengths are the unstrained crystal's, and the bare levels the strained film's.", "bare_work_function_eV": 4.63}, "fit": "1 cell of PdSb₂(111) on 4 of Mg₂Sn(111), with [1-10] along [10-1], in 78.6 Å² and 120 atoms; the film is strained by +3.7% and +3.7% in the plane and −4.0% along its normal", "values": {"electron_barrier_eV": 0.22, "hole_barrier_eV": -0.19, "work_of_separation_J_per_m2": 1.17, "shortest_distance_across_A": 2.59, "interface_dipole_eV": 1.24}, "standard_errors": {"electron_barrier_eV": 0.2, "hole_barrier_eV": 0.2, "interface_dipole_eV": 0.2}, "definitions": {"electron_barrier_eV": "The substrate's conduction edge less the Fermi level.", "hole_barrier_eV": "The Fermi level less the substrate's valence edge.", "work_of_separation_J_per_m2": "The energy to part the interface into two relaxed slabs, with the film still strained.", "shortest_distance_across_A": "The shortest distance between an atom of the substrate and one of the film.", "interface_dipole_eV": "How far joining raises the film's levels against the substrate's, from where a common vacuum level puts them.", "standard_errors": "Rough allowances for tied endings, a field in a slab, charge in r²SCAN's bands or a semimetal's gap on the k-mesh. They aren't statistical, and leave out the method's own error."}, "search": ["the learned potential PET-MAD, with D3's dispersion, relaxed 48 placings of 3 pairs of endings, and has a work of separation of 1.92 J/m² for this one, against its own bare slabs", "Mg₂Sn ends, before relaxing and in one cell of its face, in Mg, Sn at 1.0 Å, Mg at 1.9 Å", "PdSb₂ ends, before relaxing and in one cell of its face, in Pd₄, Sb at 0.5 Å, Sb₃ at 1.4 Å, Sb₃ at 2.3 Å"], "other_endings": ["with PdSb₂ ending in Sb, Pd₄ at 0.5 Å, Sb at 0.9 Å, Sb₃ at 1.9 Å, the search's own cells rank 0.09 J/m² behind in the same DFT, and that pair was taken no further", "with PdSb₂ ending in Sb₃, Sb₃ at 0.9 Å, Sb at 1.9 Å, Pd₄ at 2.3 Å, the search's own cells rank 0.97 J/m² behind in the same DFT, and that pair was taken no further"], "bonding": "shortest distance across 2.59 Å (Pd–Sn, the film's atom first); contacts within 1.17 times their covalent radii and 0.7 Å of both atoms' shortest: Pd–Sn 5.1 per nm² at 2.59–2.62 Å, Pd–Mg 15.3 per nm² at 2.97–3.02 Å, Sb–Mg 7.6 per nm² at 3.00–3.27 Å", "structure": {"cell_A": [[9.528, 0.0, 0.0], [-4.764, 8.252, 0.0], [0.0, 0.0, 50.4]], "symbols": "Mg Sn Mg Mg Sn Mg Mg Sn Mg Mg Sn Mg Mg Sn Mg Mg Sn Mg Mg Sn Mg Mg Sn Mg Mg Sn Mg Mg Sn Mg Mg Sn Mg Mg Sn Mg Mg Sn Mg Mg Sn Mg Mg Sn Mg Mg Sn Mg Mg Sn Mg Mg Sn Mg Mg Sn Mg Mg Sn Mg Mg Sn Mg Mg Sn Mg Mg Sn Mg Mg Sn Mg Sb Sb Sb Sb Sb Sb Sb Sb Pd Pd Pd Pd Sb Sb Sb Sb Sb Sb Sb Sb Pd Pd Pd Pd Sb Sb Sb Sb Sb Sb Sb Sb Pd Pd Pd Pd Sb Sb Sb Sb Sb Sb Sb Sb Pd Pd Pd Pd", "substrate_atoms": 72, "positions_from_the_learned_potential_A": [[-4.76, 8.25, 6.78], [2.38, 1.37, 7.43], [0.0, 2.75, 8.52], [2.39, 1.37, 10.4], [0.0, 2.75, 11.4], [0.0, 0.0, 12.38], [0.0, 2.75, 14.32], [0.0, 0.0, 15.29], [2.38, 1.38, 16.27], [0.0, 0.0, 18.21], [2.38, 1.38, 19.18], [0.0, 2.75, 20.16], [2.38, 1.38, 22.1], [-0.0, 2.75, 23.07], [0.0, 0.0, 24.08], [-0.01, 2.75, 26.04], [9.5, 0.03, 26.93], [2.5, 1.39, 28.29], [-2.38, 4.13, 6.78], [-0.0, 5.5, 7.43], [-2.38, 6.87, 8.52], [0.0, 5.5, 10.4], [-2.38, 6.88, 11.4], [-2.38, 4.13, 12.38], [-2.38, 6.88, 14.32], [-2.38, 4.13, 15.29], [0.0, 5.5, 16.27], [-2.38, 4.13, 18.21], [0.0, 5.5, 19.18], [-2.38, 6.88, 20.16], [0.0, 5.5, 22.1], [-2.38, 6.88, 23.07], [7.14, 4.12, 24.08], [-2.38, 6.87, 26.04], [7.14, 4.08, 26.93], [-0.04, 5.4, 28.28], [0.0, 8.25, 6.78], [7.15, 1.37, 7.43], [4.77, 2.75, 8.52], [7.15, 1.37, 10.4], [4.76, 2.75, 11.4], [4.76, -0.0, 12.38], [4.76, 2.75, 14.32], [4.76, -0.0, 15.29], [7.15, 1.38, 16.27], [4.76, -0.0, 18.21], [7.15, 1.38, 19.18], [4.76, 2.75, 20.16], [7.15, 1.38, 22.1], [4.76, 2.75, 23.07], [0.0, 8.25, 24.08], [4.77, 2.74, 26.03], [4.81, 0.01, 26.93], [7.15, 1.38, 28.74], [2.38, 4.13, 6.78], [4.76, 5.5, 7.43], [2.38, 6.87, 8.52], [4.77, 5.5, 10.4], [2.38, 6.88, 11.4], [2.38, 4.13, 12.38], [2.38, 6.88, 14.32], [2.38, 4.13, 15.29], [4.76, 5.5, 16.27], [2.38, 4.13, 18.21], [4.76, 5.5, 19.18], [2.38, 6.88, 20.16], [4.76, 5.5, 22.1], [2.38, 6.88, 23.07], [2.38, 4.13, 24.06], [2.39, 6.88, 26.03], [2.39, 4.12, 26.9], [4.69, 5.59, 28.28], [-2.38, 6.87, 43.62], [3.71, 1.07, 42.55], [4.36, 6.8, 42.55], [-0.93, 4.5, 42.55], [4.75, 4.1, 41.56], [1.21, 6.19, 41.56], [1.18, 2.09, 41.55], [-2.39, 6.88, 40.74], [2.39, 4.13, 40.2], [-4.76, 8.25, 40.29], [-2.38, 4.14, 40.29], [-0.01, 8.25, 40.29], [7.14, 1.38, 39.94], [-0.03, 4.14, 38.98], [3.56, 2.02, 38.97], [3.61, 6.21, 38.97], [0.01, 6.85, 38.0], [1.2, 0.72, 38.0], [5.92, 4.82, 38.0], [7.14, 1.38, 37.07], [-2.38, 6.88, 36.69], [4.76, 2.76, 36.69], [2.38, 6.88, 36.69], [-0.0, 2.75, 36.69], [2.38, 4.13, 36.32], [4.75, 6.9, 35.39], [-1.21, 4.8, 35.39], [3.6, 0.69, 35.38], [0.0, 1.35, 34.4], [5.97, 3.46, 34.4], [1.16, 7.58, 34.4], [2.38, 4.13, 33.48], [7.14, 1.38, 33.07], [0.0, 5.49, 33.11], [2.39, 1.39, 33.11], [4.75, 5.51, 33.11], [-2.39, 6.88, 32.82], [4.77, 1.31, 31.69], [3.62, 7.61, 31.68], [-1.26, 3.46, 31.69], [4.68, 4.05, 30.85], [1.29, 6.16, 30.85], [1.17, 2.17, 30.85], [-2.39, 6.88, 30.0], [2.38, 4.13, 29.51], [0.19, 0.07, 29.52], [6.99, 4.26, 29.52], [-0.04, 8.05, 29.52]], "relaxed_positions_A": [[-4.76, 8.25, 6.78], [2.38, 1.37, 7.43], [0.0, 2.75, 8.52], [2.39, 1.37, 10.4], [0.0, 2.75, 11.4], [0.0, 0.0, 12.38], [0.0, 2.75, 14.32], [0.0, 0.0, 15.29], [2.38, 1.38, 16.27], [0.0, 0.0, 18.21], [2.38, 1.38, 19.18], [0.0, 2.75, 20.16], [2.38, 1.38, 22.1], [0.0, 2.75, 23.07], [0.01, 0.01, 24.07], [-0.02, 2.79, 26.02], [9.49, 0.08, 26.98], [2.52, 1.42, 28.32], [-2.38, 4.13, 6.78], [-0.0, 5.5, 7.43], [-2.38, 6.87, 8.52], [0.0, 5.5, 10.4], [-2.38, 6.88, 11.4], [-2.38, 4.13, 12.38], [-2.38, 6.88, 14.32], [-2.38, 4.13, 15.29], [0.0, 5.5, 16.27], [-2.38, 4.13, 18.21], [0.0, 5.5, 19.18], [-2.38, 6.88, 20.16], [0.0, 5.5, 22.1], [-2.38, 6.88, 23.07], [7.14, 4.12, 24.07], [-2.41, 6.87, 26.01], [7.08, 4.05, 26.98], [-0.02, 5.37, 28.3], [0.0, 8.25, 6.78], [7.15, 1.37, 7.43], [4.77, 2.75, 8.52], [7.15, 1.37, 10.4], [4.76, 2.75, 11.4], [4.76, 0.0, 12.38], [4.76, 2.75, 14.32], [4.76, 0.0, 15.29], [7.15, 1.38, 16.27], [4.76, 0.0, 18.21], [7.15, 1.38, 19.18], [4.76, 2.75, 20.16], [7.15, 1.38, 22.1], [4.76, 2.75, 23.07], [0.01, 8.24, 24.07], [4.72, 2.74, 26.02], [4.82, -0.02, 26.97], [7.15, 1.36, 28.79], [2.38, 4.13, 6.78], [4.76, 5.5, 7.43], [2.38, 6.87, 8.52], [4.77, 5.5, 10.4], [2.38, 6.88, 11.4], [2.38, 4.13, 12.38], [2.38, 6.88, 14.32], [2.38, 4.13, 15.29], [4.76, 5.5, 16.27], [2.38, 4.13, 18.21], [4.76, 5.5, 19.18], [2.38, 6.88, 20.16], [4.76, 5.5, 22.1], [2.38, 6.88, 23.07], [2.39, 4.13, 24.05], [2.39, 6.87, 26.02], [2.38, 4.14, 26.93], [4.67, 5.58, 28.31], [-2.37, 6.86, 43.69], [3.72, 1.06, 42.61], [4.37, 6.79, 42.61], [-0.92, 4.49, 42.61], [4.76, 4.09, 41.62], [1.22, 6.17, 41.62], [1.19, 2.07, 41.62], [-2.38, 6.87, 40.8], [2.4, 4.12, 40.27], [-4.75, 8.23, 40.35], [-2.37, 4.12, 40.36], [-0.0, 8.24, 40.35], [7.15, 1.36, 40.01], [-0.02, 4.13, 39.04], [3.57, 2.01, 39.04], [3.62, 6.19, 39.03], [0.02, 6.83, 38.06], [1.21, 0.7, 38.06], [5.93, 4.8, 38.06], [7.15, 1.36, 37.14], [-2.37, 6.87, 36.76], [4.77, 2.74, 36.76], [2.39, 6.87, 36.76], [0.0, 2.74, 36.76], [2.39, 4.11, 36.38], [4.76, 6.89, 35.45], [-1.2, 4.78, 35.45], [3.6, 0.67, 35.45], [0.01, 1.34, 34.47], [5.98, 3.44, 34.46], [1.17, 7.56, 34.46], [2.38, 4.11, 33.55], [7.16, 1.37, 33.12], [0.01, 5.49, 33.17], [2.39, 1.37, 33.17], [4.76, 5.48, 33.16], [-2.4, 6.87, 32.8], [4.77, 1.33, 31.74], [3.6, 7.57, 31.73], [-1.21, 3.46, 31.75], [4.7, 4.06, 30.9], [1.27, 6.15, 30.89], [1.18, 2.15, 30.9], [-2.39, 6.87, 29.98], [2.38, 4.12, 29.55], [0.18, 0.06, 29.56], [7.01, 4.24, 29.57], [-0.05, 8.06, 29.56]], "largest_force_eV_per_A": 0.015}, "notes_on_the_results": {"warnings": ["Spin–orbit coupling may close or invert Mg₂Sn's gap, so its edges may be out by a few tenths of an eV.", "The Fermi level has reached r²SCAN's own valence band, whose carriers hold it back, so the barriers are less sure. The edges are read just behind the relaxed atoms.", "A negative barrier's size isn't reliable, since the edges were corrected after the charge had settled, and the k-mesh misses the band's extremum. It means that there is little or no barrier, and that the other is about the gap.", "Alone, the slab of PdSb₂ has rearranged, moving an atom of Pd by 3.4 Å. Its bare levels are that slab's, and the work is measured against it.", "The joined cell is the search's own, and wasn't started again from the lower bare film, so it may not be the lowest. A lower one would have a higher work, and could have another line-up and dipole.", "The comparison with measurements had each search's own bare slabs and joined cell, so it doesn't test a work that is found this way.", "The comparison with measurements had no search of the whole zone, and took every spin–orbit shift from r²SCAN, so it doesn't test how the edges of Mg₂Sn are found here."]}, "run_times": ["structure search with the learned potential PET-MAD and D3 (120 atoms): 251 s on 16 vCPUs (AMD EPYC).", "r²SCAN+rVV10 potentials and edges of a bulk crystal in our DFT code (3 atoms): 4 s on 16 vCPUs (AMD EPYC).", "HSE06 band edges of a bulk crystal in our DFT code (3 atoms): 6 s on 16 vCPUs (AMD EPYC).", "r²SCAN+rVV10 relaxation of a slab in our DFT code, 7 runs (48 to 120 atoms): 37 to 898 s each on 16 vCPUs (Intel Xeon).", "r²SCAN+rVV10 single point of a slab in our DFT code, 7 runs (48 to 120 atoms): 44 to 428 s each on 16 vCPUs (AMD EPYC, Intel Xeon).", "r²SCAN+rVV10 relaxation of the film that starts from the table's slab in our DFT code (48 atoms): 555 s on 16 vCPUs (Intel Xeon).", "r²SCAN+rVV10 single point of the film that starts from the table's slab in our DFT code (48 atoms): 182 s on 16 vCPUs (Intel Xeon).", "HSE06 band edges of Mg₂Sn, at listed points and over the zone, in our DFT code (3 atoms): 11 s on 16 vCPUs (AMD EPYC).", "HSE06 band edges of Mg₂Sn over the zone, without and with spin–orbit coupling, each started from r²SCAN, in our DFT code (3 atoms): 63 s on 16 vCPUs (Intel Xeon)."]}